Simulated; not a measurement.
{"material": "Cmc2₁ Y₃GaO₆(110) on I4/mmm BaO₂(110)", "family": "junctions of semiconductors and insulators", "design": {"substrate": "BaO2", "film": "Y3GaO6", "fit": 1}, "method": "One abrupt interface between two stoichiometric slabs in vacuum, at 0 K, with the film strained to the substrate. Indices are on the axes of each space group's standard setting. Each crystal was relaxed beforehand in r²SCAN+rVV10 in VASP. The learned potential PET-MAD ranked its faces and endings, and with D3 chose the arrangement, and but for magnetic metals and some other magnets set the film's thinning and inner displacements and each slab's far face, which DFT holds as they are. r²SCAN+rVV10 in our DFT code (PAW, 480 eV, dipole correction) relaxed up to 6 Å on each side of the interface, and the same atoms of each slab alone, for up to three pairs of endings. The values are those of the pair with the highest work of separation less the cost of its two cuts, which is the potential's less what the bare slabs gain in DFT. Band edges are those of the unstrained bulk crystals in HSE06, plus any spin–orbit shift from r²SCAN in VASP, lined up by the atoms' potentials in each slab's middle, and followed to the interface along any field there.", "check_against_measurements": {"summary": "The valence offsets were compared with published measurements on 103 pairs, whatever face was measured, and the conduction offsets on 40, many of them derived from measured gaps. They were 0.91 and 0.93 eV off (root mean square). Half of the valence offsets were within 0.38 eV, but 19 missed by over 1 eV, and the worst by 3.9 eV. Sorted afterwards, those with a face that is said to be made neutral by a partly filled plane, or with a warning of a field, did no better than predicting no change, and those with a gap of over 6 eV were about 1.2 eV off. The work and the dipole are unchecked. About a fifth of the library was added after this comparison: most of its magnets, ordered alloys and semimetals, every crystal of over 24 atoms, and those with Pr, Nd or a noble gas.", "properties": {"valence offset": {"bar": "missed, with a mean error in a change of 0.92 eV, against a bar of 0.35 and 1.76 for predicting no change", "least_change_taken_as_resolved": "0.95 eV"}, "conduction offset": {"bar": "missed, with a mean error in a change of 0.70 eV, against a bar of 0.35 and 1.42 for predicting no change", "least_change_taken_as_resolved": "0.95 eV"}}}, "known_limit": "Our DFT code often warns that a k-mesh, which is shifted off Γ, lacks the crystal's symmetry. For 107 bulk crystals with that warning, the HSE06 gaps were within 0.1 eV of VASP's. Its effect on the slabs is untested.", "warnings": ["Nothing tests how far the two crystals would react in time, or whether this interface could be grown. Other faces, endings or oxygen contents can give very different values."], "substrate": {"formula": "BaO2", "space_group": "I4/mmm", "lattice_lengths_A": [3.79, 3.79, 6.813], "face": "(110)", "cells_in_the_ending": 1, "outer_planes_before_relaxing": "BaO₂, BaO₂ at 2.7 Å", "on_the_relaxed_bare_face": "each element's outermost atom lies at a depth of 0.0 Å for O and 0.0 Å for Ba", "hse06_gap_eV": 3.86, "r2scan_rvv10_gap_without_spin_orbit_coupling_eV": 2.68, "spin_orbit_coupling_included": true, "bare_ionisation_energy_eV": 4.48, "bare_electron_affinity_eV": 0.62}, "film": {"formula": "Y3GaO6", "space_group": "Cmc2_1", "lattice_lengths_A": [8.82, 11.061, 5.396], "face": "(110)", "cells_in_the_ending": 1, "outer_planes_before_relaxing": "O, YO at 0.4 Å, GaO at 1.1 Å, YO at 1.9 Å", "on_the_relaxed_bare_face": "each element's outermost atom lies at a depth of 0.0 Å for O, 0.3 Å for Y and 0.8 Å for Ga", "note": "The lattice lengths are the unstrained crystal's, and the bare levels the strained film's.", "hse06_gap_eV": 5.43, "r2scan_rvv10_gap_without_spin_orbit_coupling_eV": 4.34, "spin_orbit_coupling_included": true, "bare_ionisation_energy_eV": 6.34, "bare_electron_affinity_eV": 0.91}, "fit": "1 cell of Y₃GaO₆(110) on 2 of BaO₂(110), with [001] along [1-10], in 36.5 Å² and 102 atoms; the film is strained by −0.7% and −3.7% in the plane and +2.4% along its normal", "values": {"valence_offset_eV": -0.95, "conduction_offset_eV": 0.63, "work_of_separation_J_per_m2": 0.92, "shortest_distance_across_A": 2.32, "interface_dipole_eV": 0.91, "alignment": "straddling (type I), with the lower conduction edge in BaO₂ and the higher valence edge in BaO₂"}, "standard_errors": {}, "definitions": {"valence_offset_eV": "The film's valence edge less the substrate's.", "conduction_offset_eV": "The film's conduction edge less the substrate's.", "work_of_separation_J_per_m2": "The energy to part the interface into two relaxed slabs, with the film still strained.", "shortest_distance_across_A": "The shortest distance between an atom of the substrate and one of the film.", "interface_dipole_eV": "How far joining raises the film's levels against the substrate's, from where a common vacuum level puts them."}, "search": ["the learned potential PET-MAD, with D3's dispersion, relaxed 32 placings, and has a work of separation of 0.94 J/m² for this one", "BaO₂ ends, before relaxing and in one cell of its face, in BaO₂, BaO₂ at 2.7 Å", "Y₃GaO₆ ends, before relaxing and in one cell of its face, in O, YO at 0.4 Å, GaO at 1.1 Å, YO at 1.9 Å"], "other_endings": [], "bonding": "shortest distance across 2.32 Å (Y–O, the film's atom first); contacts within 1.17 times their covalent radii and 0.7 Å of both atoms' shortest: Y–O 2.7 per nm² at 2.32 Å, O–Ba 5.5 per nm² at 2.73–3.02 Å", "structure": {"cell_A": [[3.315, 4.213, 0.0], [-5.354, 4.213, 0.0], [0.0, 0.0, 51.84]], "symbols": "Ba O O Ba O O Ba O O Ba O O Ba O O Ba O O Ba O O Ba O O Ba O O Ba O O Ba O O Ba O O Ba O O Ba O O O Y O Ga O Y O O Y O O Y O O Y O Ga O Y O O Y O Ga O Y O O Y O O Y O O Y O Ga O Y O O Y O Ga O Y O O Y O O Y O O Y O Ga O Y O", "substrate_atoms": 42, "positions_from_the_learned_potential_A": [[-1.02, 4.21, 6.52], [-3.11, 5.86, 6.53], [1.08, 2.56, 6.53], [-3.7, 6.32, 9.17], [-0.44, 3.75, 9.13], [-1.6, 4.67, 9.14], [0.0, 0.0, 11.85], [-3.11, 5.86, 11.85], [1.07, 2.57, 11.85], [-3.7, 6.32, 14.53], [-0.43, 3.75, 14.53], [-1.61, 4.67, 14.53], [0.0, 0.0, 17.21], [-3.11, 5.86, 17.21], [1.07, 2.57, 17.21], [-3.69, 6.3, 19.91], [-0.41, 3.76, 19.92], [-1.58, 4.68, 19.96], [3.21, 4.26, 22.56], [-3.13, 5.8, 22.49], [1.08, 2.53, 22.44], [-2.04, 8.42, 6.52], [-2.09, 1.65, 6.53], [0.06, 6.77, 6.53], [0.64, 6.32, 9.17], [-4.77, 3.75, 9.13], [2.73, 4.67, 9.14], [-1.02, 4.21, 11.85], [1.22, 5.86, 11.85], [-3.26, 2.57, 11.85], [0.64, 6.32, 14.53], [-1.45, 7.96, 14.53], [2.73, 4.67, 14.53], [-1.02, 4.21, 17.21], [1.22, 5.86, 17.21], [0.05, 6.78, 17.21], [-2.68, 2.13, 19.87], [-1.47, 7.97, 19.92], [2.72, 4.67, 19.88], [-0.9, 4.18, 22.66], [-2.15, 1.79, 22.52], [-3.24, 2.66, 23.03], [-2.29, 3.78, 45.32], [-3.33, 5.63, 45.03], [-0.03, 1.79, 45.08], [-0.65, 3.43, 44.55], [0.57, 4.73, 44.24], [-0.08, 6.74, 43.62], [-2.3, 6.92, 43.73], [-3.84, 4.68, 43.17], [-0.71, 0.62, 43.04], [-1.32, 2.84, 42.83], [-0.65, 5.74, 41.68], [-2.99, 5.87, 41.52], [1.7, 3.75, 41.31], [0.21, 1.46, 40.95], [-0.43, 3.54, 40.88], [-2.61, 3.93, 40.25], [-0.25, 6.6, 40.1], [-2.0, 6.68, 39.47], [2.61, 4.56, 39.33], [0.3, 5.18, 39.02], [-0.9, 2.7, 38.41], [-2.04, 4.81, 38.11], [-4.24, 5.07, 37.98], [0.61, 2.52, 37.34], [1.91, 3.8, 37.2], [1.0, 5.84, 36.62], [-1.18, 5.98, 36.48], [-2.6, 3.73, 36.19], [-4.81, 3.9, 35.89], [-0.15, 1.95, 35.74], [0.57, 4.79, 34.65], [-1.78, 4.92, 34.5], [-2.47, 7.03, 34.19], [-3.93, 4.73, 33.91], [0.77, 2.61, 33.77], [-1.4, 2.99, 33.18], [0.94, 5.66, 33.04], [-0.8, 5.75, 32.41], [-1.56, 7.84, 32.27], [1.49, 4.24, 31.96], [0.29, 1.76, 31.35], [-0.84, 3.87, 31.05], [-3.05, 4.13, 30.91], [-3.54, 5.8, 30.3], [-2.26, 7.09, 30.14], [2.19, 4.91, 29.55], [0.03, 5.03, 29.44], [-1.43, 2.8, 29.09], [-3.62, 2.96, 28.85], [-4.28, 5.22, 28.69], [1.74, 3.86, 27.59], [-0.57, 3.95, 27.38], [-1.24, 6.06, 27.22], [-2.73, 3.88, 26.68], [-3.41, 5.99, 26.75], [-0.2, 1.98, 26.1], [2.14, 4.68, 25.92], [0.4, 4.78, 25.32], [-0.34, 6.78, 25.32], [-2.39, 7.47, 25.08]], "relaxed_positions_A": [[-1.02, 4.21, 6.52], [-3.11, 5.86, 6.53], [1.08, 2.56, 6.53], [-3.7, 6.32, 9.17], [-0.44, 3.75, 9.13], [-1.6, 4.67, 9.14], [0.0, 0.0, 11.85], [-3.11, 5.86, 11.85], [1.07, 2.57, 11.85], [-3.7, 6.32, 14.53], [-0.43, 3.75, 14.53], [-1.61, 4.67, 14.53], [0.0, 0.0, 17.21], [-3.11, 5.86, 17.21], [1.07, 2.57, 17.21], [-3.69, 6.29, 19.9], [-0.41, 3.76, 19.91], [-1.57, 4.67, 19.96], [3.21, 4.24, 22.55], [-3.14, 5.77, 22.49], [1.08, 2.51, 22.46], [-2.04, 8.42, 6.52], [-2.09, 1.65, 6.53], [0.06, 6.77, 6.53], [0.64, 6.32, 9.17], [-4.77, 3.75, 9.13], [2.73, 4.67, 9.14], [-1.02, 4.21, 11.85], [1.22, 5.86, 11.85], [-3.26, 2.57, 11.85], [0.64, 6.32, 14.53], [-1.45, 7.96, 14.53], [2.73, 4.67, 14.53], [-1.02, 4.21, 17.21], [1.22, 5.86, 17.21], [0.05, 6.78, 17.21], [-2.68, 2.13, 19.86], [-1.47, 7.96, 19.92], [2.72, 4.66, 19.88], [-0.89, 4.17, 22.66], [-2.16, 1.79, 22.5], [-3.24, 2.64, 23.04], [-2.3, 3.8, 45.32], [-3.34, 5.64, 45.02], [-0.04, 1.8, 45.08], [-0.66, 3.44, 44.55], [0.57, 4.74, 44.24], [-0.09, 6.76, 43.62], [-2.3, 6.93, 43.73], [-3.84, 4.69, 43.17], [-0.71, 0.63, 43.03], [-1.32, 2.85, 42.83], [-0.65, 5.75, 41.68], [-2.99, 5.88, 41.52], [1.7, 3.76, 41.31], [0.21, 1.48, 40.95], [-0.43, 3.55, 40.88], [-2.61, 3.94, 40.25], [-0.25, 6.61, 40.1], [-2.0, 6.69, 39.47], [2.61, 4.57, 39.33], [0.3, 5.19, 39.02], [-0.91, 2.71, 38.41], [-2.04, 4.82, 38.11], [-4.24, 5.08, 37.97], [0.61, 2.53, 37.34], [1.9, 3.82, 37.2], [1.0, 5.85, 36.62], [-1.18, 5.99, 36.47], [-2.61, 3.74, 36.19], [-4.81, 3.91, 35.88], [-0.15, 1.96, 35.73], [0.57, 4.8, 34.64], [-1.78, 4.93, 34.5], [-2.47, 7.05, 34.19], [-3.94, 4.74, 33.91], [0.77, 2.62, 33.76], [-1.41, 3.0, 33.18], [0.94, 5.68, 33.04], [-0.8, 5.76, 32.41], [-1.56, 7.85, 32.27], [1.49, 4.25, 31.96], [0.29, 1.77, 31.35], [-0.85, 3.88, 31.05], [-3.05, 4.15, 30.91], [-3.55, 5.81, 30.29], [-2.26, 7.09, 30.14], [2.2, 4.92, 29.54], [0.03, 5.05, 29.44], [-1.43, 2.81, 29.1], [-3.62, 2.97, 28.84], [-4.28, 5.24, 28.69], [1.74, 3.87, 27.59], [-0.57, 3.96, 27.39], [-1.25, 6.07, 27.22], [-2.73, 3.89, 26.68], [-3.41, 6.0, 26.74], [-0.21, 1.99, 26.12], [2.13, 4.69, 25.93], [0.39, 4.78, 25.33], [-0.34, 6.78, 25.32], [-2.38, 7.49, 25.09]], "largest_force_eV_per_A": 0.054}, "run_times": ["structure search with the learned potential PET-MAD and D3 (102 atoms): 170 s on 16 vCPUs (AMD EPYC).", "r²SCAN+rVV10 potentials and edges of a bulk crystal in our DFT code, 2 runs (3 to 20 atoms): 4 to 9 s each on 16 vCPUs (AMD EPYC, Intel Xeon).", "HSE06 band edges of a bulk crystal in our DFT code (3 atoms): 8 s on 16 vCPUs (AMD EPYC).", "HSE06 band edges of a bulk crystal in our DFT code (20 atoms): 7 s on 60 vCPUs (AMD EPYC).", "r²SCAN+rVV10 relaxation of a slab in our DFT code, 3 runs (42 to 102 atoms): 49 to 231 s each on 16 vCPUs (Intel Xeon).", "r²SCAN+rVV10 single point of a slab in our DFT code, 3 runs (42 to 102 atoms): 12 to 100 s each on 16 vCPUs (AMD EPYC, Intel Xeon)."]}